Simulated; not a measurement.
{"material": "Pm-3m Fe₄N(111) on P6₃/mmc WS₂(0001)", "family": "metals on semiconductors and insulators", "design": {"substrate": "WS2", "film": "Fe4N", "fit": 1}, "method": "One abrupt interface between two stoichiometric slabs in vacuum, at 0 K, with the film strained to the substrate. Indices are on the axes of each space group's standard setting. Each crystal was relaxed beforehand in r²SCAN+rVV10 in VASP. The learned potential PET-MAD ranked its faces and endings, and with D3 chose the arrangement, and but for magnetic metals and some other magnets set the film's thinning and inner displacements and each slab's far face, which DFT holds as they are. r²SCAN+rVV10 in our DFT code (PAW, 480 eV, dipole correction) relaxed up to 6 Å on each side of the interface, and the same atoms of each slab alone, for up to three pairs of endings. The values are those of the pair with the highest work of separation less the cost of its two cuts, which is the potential's less what the bare slabs gain in DFT. Band edges are those of the unstrained bulk crystals in HSE06, plus any spin–orbit shift from r²SCAN in VASP, lined up by the atoms' potentials in each slab's middle, and followed to the interface along any field there.", "check_against_measurements": {"summary": "The barriers were compared with published measurements on 249 pairs, whatever face was measured and with a pair's two barriers related by its measured gap, and were 0.45 eV off for electrons and 0.53 for holes (root mean square), with the largest misses on wide gaps. Their differences between two substrates under one metal beat predicting none, though for electrons only narrowly without the gaps of over 5 eV, but those between two metals on one substrate didn't: they were 0.44 eV off against 0.38, though 70% of those measured at 0.2 eV or more had the right sign. The works were compared with those of 62 pairs, mostly from liquid drops on ceramics or glass and then raised by 28% (the median by which the solid metals' calculated surface energies exceed their liquids' measured surface tensions), and were 0.76 J/m² too high on average, most of all on nitrides, SiC and diamond, and their differences were worse than predicting none (1.04 against 0.54 J/m²). The dipole is unchecked. Where two metals' barriers were calculated to differ by 0.65 eV or more, the measured difference was typically a third of that, so a ranking of metals is the calculation's, and may not hold in real contacts. The 25 electron barriers that were calculated at 0.6 eV or less, with 1.5 eV or more for holes, were 0.5 eV too low on average. About a fifth of the library was added after this comparison: most of its magnets, ordered alloys and semimetals, every crystal of over 24 atoms, and those with Pr, Nd or a noble gas. Eleven electron barriers with those metals, seven of them Cr's, were then 0.77 eV off, or 0.43 without Cr on BN, which was 2.2 eV too low. Three more were stopped unfinished.", "properties": {"electron barrier": {"bar": "missed, with an error in a change of substrate of 0.63 eV, against a bar of 0.40 and 1.31 for predicting no change", "least_change_taken_as_resolved": "0.65 eV"}, "hole barrier": {"bar": "missed, with an error in a change of substrate of 0.80 eV, against a bar of 0.40 and 1.71 for predicting no change", "least_change_taken_as_resolved": "0.8 eV"}}, "failed": {"a barrier's change between two metals on one substrate": "an error of 0.44 eV, against a bar of 0.40 and 0.38 for predicting no change", "work of separation": "an error in a change of 1.04 J/m², against a bar of 0.45 and 0.54 for predicting no change"}}, "known_limit": "Against measurements of liquid metals on crystals with a gap, this method's works of separation did worse than predicting no change. They are those of ideal, clean faces, and can be many times the measured ones, above all on diamond, SiC and nitrides.", "warnings": ["r²SCAN often makes a magnetic metal's moments too large, as it may Fe₄N's.", "Nothing tests how far the two crystals would react in time, or whether this interface could be grown. Other faces, endings or oxygen contents can give very different values."], "substrate": {"formula": "WS2", "space_group": "P6_3/mmc", "lattice_lengths_A": [3.167, 3.167, 12.419], "face": "(0001)", "cells_in_the_ending": 1, "outer_planes_before_relaxing": "S, W at 1.6 Å", "on_the_relaxed_bare_face": "each element's outermost atom lies at a depth of 0.0 Å for S and 1.6 Å for W", "hse06_gap_eV": 1.5, "r2scan_rvv10_gap_without_spin_orbit_coupling_eV": 1.11, "spin_orbit_coupling_included": true, "bare_ionisation_energy_eV": 5.46, "bare_electron_affinity_eV": 3.95}, "film": {"formula": "Fe4N", "space_group": "Pm-3m", "lattice_lengths_A": [3.789, 3.789, 3.789], "face": "(111)", "cells_in_the_ending": 1, "outer_planes_before_relaxing": "Fe₄, N at 1.1 Å, Fe₄ at 2.2 Å", "on_the_relaxed_bare_face": "each element's outermost atom lies at a depth of 0.0 Å for Fe and 0.9 Å for N", "note": "The lattice lengths are the unstrained crystal's, and the bare levels the strained film's.", "bare_work_function_eV": 4.67}, "fit": "1 cell of Fe₄N(111) on 3 of WS₂(0001), with [1-10] along [1-100], in 26.1 Å² and 66 atoms; the film is strained by +2.4% and +2.4% in the plane and −2.6% along its normal", "values": {"electron_barrier_eV": 0.55, "hole_barrier_eV": 0.95, "work_of_separation_J_per_m2": 1.28, "shortest_distance_across_A": 2.31, "interface_dipole_eV": 0.17}, "standard_errors": {}, "definitions": {"electron_barrier_eV": "The substrate's conduction edge less the Fermi level.", "hole_barrier_eV": "The Fermi level less the substrate's valence edge.", "work_of_separation_J_per_m2": "The energy to part the interface into two relaxed slabs, with the film still strained.", "shortest_distance_across_A": "The shortest distance between an atom of the substrate and one of the film.", "interface_dipole_eV": "How far joining raises the film's levels against the substrate's, from where a common vacuum level puts them."}, "search": ["the learned potential PET-MAD, with D3's dispersion, relaxed 32 placings of 2 pairs of endings, and has a work of separation of 2.42 J/m² for this one", "WS₂ ends, before relaxing and in one cell of its face, in S, W at 1.6 Å", "Fe₄N ends, before relaxing and in one cell of its face, in Fe₄, N at 1.1 Å, Fe₄ at 2.2 Å", "the potential has no spin, and was given Cr in place of Fe", "in the search, magnetic Fe₄N kept its bulk's structure throughout"], "other_endings": [], "bonding": "shortest distance across 2.31 Å (Fe–S, the film's atom first); contacts within 1.17 times their covalent radii and 0.7 Å of both atoms' shortest: Fe–S 23.0 per nm² at 2.31–2.62 Å", "magnetism": ["bulk Fe₄N is ferromagnetic, with 2.7 to 3.1 µB on Fe and 10.9 µB for each formula unit, which came lowest from 6 collinear starts in VASP's r²SCAN before it was relaxed, by 132 meV for each magnetic atom; longer and non-collinear orders weren't tried, and the real crystal's may differ", "in our DFT code's spheres, which differ from VASP's, its magnetic atoms nearest the interface have 2.6 to 3.1 µB on Fe, against 2.8 to 3.1 µB on Fe at the bare face; inside the slab they have 2.5 to 3.1 µB on Fe", "with spins started as in the bulk, the joined cell has 67.0 µB, and its parts 67.3"], "moments_of_the_structures_atoms_bohr_magnetons": [0.0, 0.0, 0.0, 0.0, 0.0, 0.0, 0.0, 0.0, 0.0, 0.0, -0.03, 0.02, 0.0, 0.0, 0.0, 0.0, 0.0, 0.0, 0.0, 0.0, 0.0, 0.0, -0.02, 0.02, 0.0, 0.0, 0.0, 0.0, 0.0, 0.0, 0.0, 0.0, 0.0, 0.0, 0.06, 0.02, 0.14, 3.22, 2.67, 2.67, 2.67, 0.1, 3.11, 2.57, 2.57, 2.57, 0.07, 3.11, 2.53, 2.53, 2.53, 0.07, 3.11, 2.47, 2.47, 2.47, 0.06, 3.05, 2.57, 2.57, 2.57, 0.08, 3.1, 2.63, 2.63, 2.63], "structure": {"cell_A": [[0.0, 5.486, 0.0], [-4.751, -2.743, 0.0], [0.0, 0.0, 50.4]], "symbols": "S W S S W S S W S S W S S W S S W S S W S S W S S W S S W S S W S S W S N Fe Fe Fe Fe N Fe Fe Fe Fe N Fe Fe Fe Fe N Fe Fe Fe Fe N Fe Fe Fe Fe N Fe Fe Fe Fe", "substrate_atoms": 36, "positions_from_the_learned_potential_A": [[-1.58, 0.91, 7.47], [-3.17, 1.83, 9.03], [-1.58, 0.91, 10.6], [-3.17, 1.83, 13.65], [-1.58, 0.91, 15.21], [-3.17, 1.83, 16.77], [-1.58, 0.91, 19.86], [-3.17, 1.83, 21.42], [-1.58, 0.91, 22.98], [-3.16, 1.84, 26.04], [-1.66, 0.88, 27.61], [-3.17, 1.84, 29.35], [-3.17, 3.66, 7.47], [-0.0, 1.83, 9.03], [-3.17, 3.66, 10.6], [-4.75, -0.91, 13.65], [-3.17, -1.83, 15.21], [-4.75, -0.91, 16.77], [-3.17, -1.83, 19.86], [-4.75, -0.91, 21.42], [-3.17, -1.83, 22.98], [-4.74, -0.91, 26.11], [-3.08, 3.62, 27.61], [-4.74, -0.9, 29.04], [-4.75, 0.91, 7.47], [-1.58, 4.57, 9.03], [-4.75, 0.91, 10.6], [-1.58, 4.57, 13.65], [-0.0, 3.66, 15.21], [-1.58, 4.57, 16.77], [-0.0, 3.66, 19.86], [-1.58, 4.57, 21.42], [-0.0, 3.66, 22.98], [-1.58, -0.9, 26.04], [-4.74, 1.01, 27.6], [-1.58, -0.9, 29.36], [-3.19, -0.91, 42.93], [-1.6, 1.83, 41.86], [-3.98, 0.46, 41.86], [-3.98, -2.28, 41.86], [-1.6, -0.91, 41.86], [-0.02, 4.57, 40.8], [-3.19, -0.91, 39.73], [-0.81, 0.46, 39.73], [-0.81, 3.2, 39.73], [-3.19, 1.83, 39.73], [-1.6, 1.83, 38.67], [-0.02, 4.57, 37.6], [-2.39, 3.2, 37.6], [-2.39, 0.46, 37.6], [-0.02, 1.83, 37.6], [-3.19, -0.91, 36.54], [-1.6, 1.83, 35.47], [-3.98, 0.46, 35.47], [-3.98, -2.28, 35.47], [-1.6, -0.91, 35.47], [-0.02, 4.57, 34.41], [-3.19, -0.91, 33.34], [-0.81, 0.46, 33.34], [-0.81, 3.2, 33.34], [-3.19, 1.83, 33.34], [-1.6, 1.83, 32.27], [-0.02, 4.57, 31.21], [-2.39, 3.2, 31.21], [-2.39, 0.46, 31.21], [-0.02, 1.83, 31.21]], "relaxed_positions_A": [[-1.58, 0.91, 7.47], [-3.17, 1.83, 9.03], [-1.58, 0.91, 10.6], [-3.17, 1.83, 13.65], [-1.58, 0.91, 15.21], [-3.17, 1.83, 16.77], [-1.58, 0.91, 19.86], [-3.17, 1.83, 21.42], [-1.58, 0.91, 22.98], [-3.2, 1.79, 26.1], [-1.61, 0.89, 27.66], [-3.15, 1.85, 29.26], [-3.17, 3.66, 7.47], [-0.0, 1.83, 9.03], [-3.17, 3.66, 10.6], [-4.75, -0.91, 13.65], [-3.17, -1.83, 15.21], [-4.75, -0.91, 16.77], [-3.17, -1.83, 19.86], [-4.75, -0.91, 21.42], [-3.17, -1.83, 22.98], [-4.78, -0.92, 26.1], [-3.19, 3.63, 27.63], [-4.76, -1.0, 29.26], [-4.75, 0.91, 7.47], [-1.58, 4.57, 9.03], [-4.75, 0.91, 10.6], [-1.58, 4.57, 13.65], [0.0, 3.66, 15.21], [-1.58, 4.57, 16.77], [0.0, 3.66, 19.86], [-1.58, 4.57, 21.42], [0.0, 3.66, 22.98], [-1.59, -0.94, 26.1], [-4.77, 0.89, 27.69], [-1.66, -0.93, 29.26], [-3.2, -1.86, 42.94], [-1.61, 0.88, 41.87], [-3.99, -0.49, 41.87], [-3.99, -3.23, 41.87], [-1.61, -1.86, 41.87], [-0.03, 3.62, 40.81], [-3.2, -1.86, 39.74], [-0.82, -0.49, 39.74], [-0.82, 2.25, 39.74], [-3.2, 0.88, 39.74], [-1.61, 0.88, 38.67], [-0.03, 3.62, 37.61], [-2.41, 2.25, 37.61], [-2.41, -0.49, 37.61], [-0.03, 0.88, 37.61], [-3.2, -1.86, 36.54], [-1.61, 0.88, 35.5], [-4.03, -0.5, 35.53], [-3.96, -3.27, 35.53], [-1.6, -1.82, 35.53], [-0.03, 3.62, 34.46], [-3.2, -1.86, 33.57], [-0.72, -0.44, 33.4], [-0.93, 2.31, 33.41], [-3.19, 0.76, 33.4], [-1.61, 0.88, 32.28], [-0.02, 3.61, 31.07], [-2.77, 2.24, 31.52], [-2.19, -0.8, 31.52], [0.14, 1.21, 31.53]], "largest_force_eV_per_A": 0.079}, "run_times": ["structure search with the learned potential PET-MAD and D3 (66 atoms): 125 s on 16 vCPUs (Intel Xeon).", "r²SCAN+rVV10 potentials and edges of a bulk crystal in our DFT code (6 atoms): 7 s on 16 vCPUs (AMD EPYC).", "HSE06 band edges of a bulk crystal in our DFT code (6 atoms): 10 s on 16 vCPUs (AMD EPYC).", "r²SCAN+rVV10 relaxation of a slab in our DFT code, 6 runs (30 to 66 atoms): 37 to 3,014 s each on 16 vCPUs (AMD EPYC, Intel Xeon).", "r²SCAN+rVV10 single point of a slab in our DFT code (66 atoms): 1,152 s on 60 vCPUs (Intel Xeon).", "r²SCAN+rVV10 single point of a slab in our DFT code, 2 runs (30 to 36 atoms): 63 to 242 s each on 16 vCPUs (Intel Xeon)."]}